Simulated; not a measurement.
{"property": "nucleation of a metal on a surface: a small cluster, flat against heaped", "metal": "Ru", "atoms": 6, "substrate": "bare α-Al₂O₃(0001)", "series": ["Ru clusters on bare α-Al₂O₃(0001), by the number of atoms", "Clusters of 6 atoms on bare α-Al₂O₃(0001), by the metal", "Clusters of 6 Ru atoms, by the substrate"], "slab": "The slab was cut from the bulk crystal, with 4 Al–O₃–Al layers, of which the lowest is held. Its back is bare and relaxed. Its cell has 140 atoms.", "method": "Plane-wave PAW DFT, with a dipole correction, a 2×2 k-mesh and 0.03 eV of Gaussian smearing, from which the energies are extrapolated to none. r²SCAN+rVV10 (cutoff 570 eV) chose the structures. PBEsol (510 eV) and rev-vdW-DF2 (510 eV) relaxed those again wherever they give a value, with no wider search. All are on r²SCAN+rVV10's lattice. HSE06+D3(BJ) (510 eV) gives single points on r²SCAN+rVV10's structures. In the DFT code each final energy had a search for lower electronic states with collinear spins, which doesn't try every magnetic order. There is no spin–orbit, zero-point or thermal term, and no vibrations were calculated. The free atom is in each method's lowest state, which needn't be the real atom's.", "search": "The learned potentials PET-MAD-S v1.6.0 and PET-OMat-S v1.0.0 (with D3) and a third one relaxed 590 random, grown and altered starts, and any that split or came within 4.3 Å of its periodic image was dropped. r²SCAN+rVV10 at 450 eV on a 1×1 k-mesh shifted off Γ began to relax 21 of their low structures, and went on with 6, of which 3 had the full settings. A potential also chose some of the relaxations' steps, but every structure here ends on DFT's own forces (at most 0.06 eV/Å, or 0.08 in the other relaxed methods).", "definitions": "A cluster is heaped if an atom sits on top of others, or stands over 1.2 Å above one and clearly further from the slab, so an upright one counts. Any other is called flat, and can be tilted, puckered or even three-dimensional. Either may be a saddle. One under which a bond of the slab has parted counts apart, as reacted. Reactions, alloying and defects weren't searched for. But for their difference, the energies are of the lower of flat and heaped, and a positive binding is a gain.", "known_errors": "This method missed our own marks against measurements. In r²SCAN+rVV10, dimers' binding on metals had a median error of 47% (0.09 eV; always guessing the measured median gives 34%), too strong in 6 of 14, with the right sign in 10 of 11 changes over 0.1 eV. Lone atoms' binding, nearly all on metals, had a median error of 26% (0.53 eV; always guessing the measured median gives 15%), too strong in 21 of 26, with the right sign in 48 of 62 changes over 0.1 eV. Whether the flat cluster of six is the lower gave the observed wetting in 50 of 59 pairs, and wrongly said 'wets' in 9 and 'does not wet' in 0, while guessing that metals alone are wetted gets 50. No nitride, silica or passivated face was among these. A search of twice the effort from another seed, on 25 random pairs of this sort, ended over 0.1 eV lower for 8 of 129 structures and as much higher for 1 (by at most 1.2 eV, or 11% of that one's binding against free atoms). It found 6 forms that the first hadn't, and missed 3. With a denser mesh (and a metal one layer thicker) or a wider sheet, the binding per atom of 12 clusters of four against free atoms moved by at most 0.09 eV (2%). Heaped less flat moved by at most 0.11 eV (10% of its mean size), but for one case whose new search missed the lowest heap, by 2.0 eV.", "doubts": ["Some of these results are doubtful; see the notes after them."], "note": "Its flat form's atoms differ in height by 1.6 Å, so that form isn't a level layer.", "energies_eV": {"heaped less flat, for the whole cluster (positive if flat is lower)": {"r²SCAN+rVV10": 0.55, "PBEsol": 0.34, "rev-vdW-DF2": 0.31, "HSE06+D3(BJ)": 0.79}, "binding per atom, against lone adatoms": {"r²SCAN+rVV10": 2.37, "PBEsol": 2.89, "rev-vdW-DF2": 2.62, "HSE06+D3(BJ)": 2.0}, "binding of the last atom, against a lone adatom": {"r²SCAN+rVV10": 3.29, "PBEsol": 3.43, "rev-vdW-DF2": 3.16}, "energy per atom over the bulk metal": {"r²SCAN+rVV10": 2.45, "PBEsol": 2.67, "rev-vdW-DF2": 2.5}, "binding per atom, against free atoms": {"r²SCAN+rVV10": 4.22, "PBEsol": 5.09, "rev-vdW-DF2": 4.66, "HSE06+D3(BJ)": 3.65}, "binding against two clusters, of 4 and 2 atoms": {"r²SCAN+rVV10": 3.58, "PBEsol": 3.95, "rev-vdW-DF2": 3.66, "HSE06+D3(BJ)": 3.08}, "binding against two clusters, of 3 and 3 atoms": {"r²SCAN+rVV10": 4.01, "PBEsol": 4.99, "rev-vdW-DF2": 4.62}}, "agreement_on_the_sign": {"heaped less flat, for the whole cluster (positive if flat is lower)": "all 4 methods agree", "binding per atom, against lone adatoms": "all 4 methods agree"}, "structures_in_r²SCAN+rVV10": {"surface_cell_ang": [[12.58, 0.0], [-6.29, 10.89]], "flat": {"shape": "three-dimensional", "raised_atoms": 0, "distances_between_neighbours_ang": [2.32, 2.34, 2.35, 2.36, 2.42, 2.45, 2.46, 2.53, 2.87, 2.97, 3.09], "each_atom's_nearest_in_the_slab_ang": ["Al 2.63", "O 2.25, O 2.27, O 2.34", "O 2.15", "Al 2.62", "O 2.10, O 2.26", "Al 2.58"], "heights_over_the_clean_slab's_highest_atom_but_H_ang": [2.83, 1.54, 1.82, 3.05, 1.48, 2.92], "largest_move_of_a_slab_atom_but_H_ang": 0.56, "bader_charge_e": -0.27, "atoms'_Hirshfeld_moments_muB": [1.6, 1.9, 0.3, 1.9, 0.8, 1.3], "moment_of_the_cell_muB": 8.0, "highest_filled_and_lowest_empty_level_on_the_mesh_from_the_vacuum_eV": [-4.15, -3.55], "binding_within_the_cluster_lifted_off_and_frozen_eV": 17.3, "binding_of_that_frozen_cluster_to_the_slab_eV": 7.99, "distance_to_its_periodic_image_ang": 8.1, "atoms_from_its_middle_ang": ["Ru -1.20 -0.20 0.56", "Ru -1.36 1.87 -0.73", "Ru 1.01 0.10 -0.46", "Ru 1.39 -1.87 0.78", "Ru -0.34 -2.01 -0.79", "Ru 0.50 2.11 0.65"], "nearest_slab_atoms_ang": ["O -0.92 -1.10 -2.60", "O 1.79 -0.45 -2.39", "O -2.61 1.12 -2.43", "O 0.80 -3.04 -2.45", "O -0.03 1.56 -2.54", "O -1.70 3.50 -2.38", "O -1.73 -3.48 -2.37", "Al 1.22 2.64 -1.77", "Al 2.15 -2.10 -1.72", "Al -2.40 -0.51 -1.76", "Al -1.45 2.06 -3.70", "Al -0.59 -2.57 -3.72", "Al 0.31 0.00 -3.39", "O 2.71 2.02 -2.43"]}, "heaped": {"shape": "three-dimensional", "raised_atoms": 1, "distances_between_neighbours_ang": [2.25, 2.29, 2.29, 2.34, 2.34, 2.35, 2.35, 3.01, 3.17, 3.21, 3.23], "each_atom's_nearest_in_the_slab_ang": ["Al 2.61", "O 2.01", "O 2.20, Al 2.50", "Al 4.13", "Al 2.54", "O 2.29, O 2.35, O 2.43"], "heights_over_the_clean_slab's_highest_atom_but_H_ang": [2.9, 1.61, 1.94, 3.94, 2.85, 1.64], "largest_move_of_a_slab_atom_but_H_ang": 0.47, "bader_charge_e": -0.2, "atoms'_Hirshfeld_moments_muB": [1.0, 0.2, 0.9, 1.0, 1.0, 1.6], "moment_of_the_cell_muB": 6.0, "highest_filled_and_lowest_empty_level_on_the_mesh_from_the_vacuum_eV": [-4.28, -3.74], "binding_within_the_cluster_lifted_off_and_frozen_eV": 17.91, "binding_of_that_frozen_cluster_to_the_slab_eV": 6.83, "distance_to_its_periodic_image_ang": 8.9, "atoms_from_its_middle_ang": ["Ru 0.18 1.54 0.42", "Ru -1.74 1.15 -0.87", "Ru -1.38 -1.05 -0.54", "Ru -0.30 -0.52 1.46", "Ru 1.45 -1.52 0.37", "Ru 1.80 0.39 -0.84"], "nearest_slab_atoms_ang": ["O -0.99 1.36 -2.72", "O -1.80 -1.32 -2.68", "O 1.79 1.76 -2.66", "O 0.86 -0.65 -2.72", "O 3.37 -0.21 -2.58", "Al -3.38 -0.81 -2.02", "O -3.53 0.86 -2.59", "Al 1.08 -2.28 -2.02", "Al 0.30 2.43 -2.03", "O -2.65 3.29 -2.58", "Al 2.00 0.28 -3.89", "Al -2.45 1.85 -3.87", "Al -0.66 -0.24 -3.60", "O -0.15 -3.32 -2.66"]}}, "states_in_HSE06+D3(BJ)": {"flat": {"moment_of_the_cell_muB": 8.0, "highest_filled_and_lowest_empty_level_on_the_mesh_from_the_vacuum_eV": [-4.42, -3.05]}, "heaped": {"moment_of_the_cell_muB": 6.0, "highest_filled_and_lowest_empty_level_on_the_mesh_from_the_vacuum_eV": [-4.58, -3.12]}, "clean slab": {"band_edges_from_the_vacuum_on_a_3x3_mesh_through_Gamma_eV": [-7.36, -1.19]}, "D3's_part_of_heaped_less_flat_which_can_jump_with_coordination_eV": 0.02}, "lone_adatom": {"binding_against_the_free_atom_eV": {"r²SCAN+rVV10": 1.84, "PBEsol": 2.2, "rev-vdW-DF2": 2.04, "HSE06+D3(BJ)": 1.65}, "in_r²SCAN+rVV10": {"each_atom's_nearest_in_the_slab_ang": ["O 2.20, O 2.38"], "heights_over_the_clean_slab's_highest_atom_but_H_ang": [1.67], "largest_move_of_a_slab_atom_but_H_ang": 0.42, "bader_charge_e": 0.02, "atoms'_Hirshfeld_moments_muB": [3.6], "moment_of_the_cell_muB": 4.0, "highest_filled_and_lowest_empty_level_on_the_mesh_from_the_vacuum_eV": [-4.39, -3.46]}}, "free_atom's_unpaired_electrons": {"r²SCAN+rVV10": 4.0, "PBEsol": 4.0, "rev-vdW-DF2": 4.0, "HSE06+D3(BJ)": 4.0}, "bulk_metal_cohesive_energy_eV": {"r²SCAN+rVV10": 6.67, "PBEsol": 7.77, "rev-vdW-DF2": 7.16}, "clean_slab_in_r²SCAN+rVV10": {"band_edges_from_the_vacuum_on_a_3x3_mesh_through_Gamma_eV": [-6.64, -1.28]}, "other_runs": "Those of the lone adatom, the clean slab and the other references are in this pair's record of two atoms, and each smaller cluster's in its own.", "notes_on_the_results": {"doubts": ["The program questioned the state or energy of the heaped cluster in HSE06+D3(BJ) (dispersion_reference_change)."]}, "run_times": ["relaxations with a learned potential, and not DFT, 5 runs (146 atoms): 1 to 35 s each on one shared H100.", "search for a cluster's structures on the learned potential PET-MAD-S v1.6.0 (146 atoms): 1,258 s on 8 vCPUs (AMD EPYC).", "search for a cluster's structures on the learned potential PET-OMat-S v1.0.0 (146 atoms): 1,232 s on 8 vCPUs (AMD EPYC).", "r²SCAN+rVV10 points of a first look at a cluster, in the DFT code, 6 runs (146 atoms): 238 to 405 s each on 8 vCPUs (AMD EPYC).", "r²SCAN+rVV10 points of a first look at a cluster (first steps chosen on PET-OMat-S v1.0.0, corrected to them), in the DFT code, 8 runs (146 atoms): 250 to 422 s each on 8 vCPUs (AMD EPYC).", "r²SCAN+rVV10 points of a first look at a cluster (first steps chosen on PET-MAD-S v1.6.0, corrected to them), in the DFT code, 7 runs (146 atoms): 291 to 387 s each on 8 vCPUs (AMD EPYC).", "r²SCAN+rVV10 points that relax a cluster (first steps chosen on PET-OMat-S v1.0.0, corrected to them), in the DFT code, 3 runs (146 atoms): 167 to 376 s each on 8 vCPUs (AMD EPYC).", "r²SCAN+rVV10 points that relax a cluster, in the DFT code (146 atoms): 196 s on 8 vCPUs (AMD EPYC).", "r²SCAN+rVV10 points that relax a cluster (first steps chosen on PET-MAD-S v1.6.0, corrected to them), in the DFT code, 2 runs (146 atoms): 231 to 259 s each on 8 vCPUs (AMD EPYC).", "r²SCAN+rVV10 points that relax a cluster, with the search for lower states (first steps chosen on PET-OMat-S v1.0.0, corrected to them), in the DFT code, 2 runs (146 atoms): 1,842 to 1,908 s each on 16 vCPUs (AMD EPYC).", "r²SCAN+rVV10 points that relax a cluster, with the search for lower states (first steps chosen on PET-MAD-S v1.6.0, corrected to them), in the DFT code (146 atoms): 1,148 s on 16 vCPUs (AMD EPYC).", "PBEsol points that relax a cluster, with the search for lower states (first steps chosen on PET-OMat-S v1.0.0, corrected to them), in the DFT code (146 atoms): 709 s on 16 vCPUs (AMD EPYC).", "rev-vdW-DF2 points that relax a cluster, with the search for lower states (first steps chosen on PET-OMat-S v1.0.0, corrected to them), in the DFT code (146 atoms): 861 s on 16 vCPUs (AMD EPYC).", "HSE06+D3(BJ) single point of a cluster on its slab, with the search for lower states, in the DFT code, 2 runs (146 atoms): 263 to 331 s each on one H200.", "r²SCAN+rVV10 single points of a cluster lifted off its slab, with the search for lower states, in the DFT code, 2 runs (6 atoms): 524 to 992 s each on 8 vCPUs (AMD EPYC, Intel Xeon).", "PBEsol points that relax a cluster, with the search for lower states (first steps chosen on PET-MAD-S v1.6.0, corrected to them), in the DFT code (146 atoms): 706 s on 16 vCPUs (AMD EPYC).", "rev-vdW-DF2 points that relax a cluster, with the search for lower states (first steps chosen on PET-MAD-S v1.6.0, corrected to them), in the DFT code (146 atoms): 922 s on 16 vCPUs (AMD EPYC)."]}